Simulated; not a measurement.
{"title": "Ordered monolayers of R–SO₃H (R = octadecyl) on bare MgO(100)", "method": "Plane-wave PAW DFT in VASP 6.6.1, at 0 K with no vibrations. rev-vdW-DF2 relaxed the structures, and r²SCAN+rVV10, optB88-vdW and BEEF-vdW are single points on those. The three vdW-DFs use VASP's recommended PAW datasets at 500 eV, and r²SCAN+rVV10 harder ones at 600 eV. The single points have real-space projectors, a dipole correction and on a metal a finer mesh of k-points than the relaxations. Smearing is Gaussian, of 0.15 eV on a metal and otherwise 0.03, and energies are extrapolated to none. At each density, rigid molecules with extended chains were packed from random starts, the learned potential PET-MAD-S with D3 relaxed and varied the best of those, and DFT relaxed the lowest few. The free molecule is the lowest of up to four conformers, with its chain extended. A second search on the potential began from the lowest arrangements of the heads and their protons that it had found with ethyl tails.", "known_errors": "This kind of calculation missed our marks against measured monolayers, each of which was compared at its measured density, or else at the one with the lowest energy per molecule. For 33 layers the change of work function was off by 0.5 to 0.6 eV (69 to 87%, by the functional), mostly too negative, which is about as poor as guessing one value. Only 8 of those were measured from a clean face, and there rev-vdW-DF2 was off by 0.4 eV (56%). The tilts of 22 were off by 23° (109%), mostly too large. The thicknesses of 13 were off by 18%, and the densities of 18 by 19%, both mostly too small. The energies are unchecked. A second, harder search of 55 random layers found a packing over 0.1 eV lower for 3 of them, by up to 0.3 eV (16%). It moved their changes of work function, which depend strongly on the packing, by about 0.14 eV (12%) on average, and by up to 1.6 eV. Finer k-points moved 16 layers' energies by at most 0.02 eV (0.3% on average). The layer is a perfect crystal with at most three molecules in its cell, on a flat face. So small a cell can space the heads unevenly, which overstates a layer's crowding. A real layer has disordered chains, domains and pinholes, and may rebuild the face, as thiolates do on Cu, Ag and Au by binding adatoms. The search started from the stated form of the head, with acidic protons free to move, so another form may be lower. No barrier to forming the layer, or to its falling apart, was calculated. The energies leave out the entropy that a gas loses on binding, and any solvent, so they don't by themselves say which density forms. ", "face": {"name": "bare MgO(100)", "made": "The slab was cut from the bulk crystal, with 3 planes, of which the lowest is held. Its back is bare and relaxed. It keeps the lattice constants of r²SCAN+rVV10, and was relaxed again in each layer's own cell."}, "molecule": {"formula": "C₁₈H₃₈O₃S", "smiles": "OS(=O)(=O)CCCCCCCCCCCCCCCCCC", "R": "octadecyl"}, "equation": "R–SO₃H → RSO₃* + H*", "notation": "* marks what is on the face, and a negative energy is downhill from the clean face and the gas. The H* is on one of the face's anions. A tilt is from the face's normal, and the thickness runs from the clean face's highest atom to each molecule's highest, both other than H, and is averaged over the cell's molecules. The change of work function is that of the vacuum level over the face, against that under the slab. It leaves out band bending.", "layers": [{"molecules_per_nm²": 4.55, "area_per_molecule_Å²": 22.0, "molecules_in_the_cell": 2, "k_points": "3×3", "energy_of_the_equation_per_molecule_eV": {"rev-vdW-DF2": -3.44, "r²SCAN+rVV10": -3.76, "optB88-vdW": -4.25, "BEEF-vdW": -2.74}, "energy_per_area_in_rev-vdW-DF2_eV_per_nm²": -15.6, "change_of_work_function_eV": {"rev-vdW-DF2": 1.28, "r²SCAN+rVV10": 1.43, "optB88-vdW": 1.3, "BEEF-vdW": 1.42}, "tilt_of_each_tail_degrees": [39, 40], "thickness_Å": 21.0, "gauche_bonds_within_the_cell's_tails": 0, "each_molecule's_bonds_to_the_face_Å": ["O–Mg 2.04, O–Mg 2.06", "O–Mg 2.04, O–Mg 2.07"], "packings_relaxed_with_the_potential": 476, "DFT's_other_packings_above_it_eV_per_molecule": [0.13, 0.31]}, {"molecules_per_nm²": 3.79, "area_per_molecule_Å²": 26.4, "molecules_in_the_cell": 1, "k_points": "3×4", "energy_of_the_equation_per_molecule_eV": {"rev-vdW-DF2": -3.15, "r²SCAN+rVV10": -3.45, "optB88-vdW": -3.93, "BEEF-vdW": -2.54}, "energy_per_area_in_rev-vdW-DF2_eV_per_nm²": -11.9, "change_of_work_function_eV": {"rev-vdW-DF2": 0.84, "r²SCAN+rVV10": 0.96, "optB88-vdW": 0.85, "BEEF-vdW": 0.96}, "tilt_of_each_tail_degrees": [49], "thickness_Å": 18.1, "gauche_bonds_within_the_cell's_tails": 0, "each_molecule's_bonds_to_the_face_Å": ["O–Mg 2.04, O–Mg 2.12"], "packings_relaxed_with_the_potential": 239, "DFT's_other_packings_above_it_eV_per_molecule": [0.02, 0.04]}, {"molecules_per_nm²": 3.25, "area_per_molecule_Å²": 30.8, "molecules_in_the_cell": 2, "k_points": "2×3", "energy_of_the_equation_per_molecule_eV": {"rev-vdW-DF2": -3.43, "r²SCAN+rVV10": -3.7, "optB88-vdW": -4.2, "BEEF-vdW": -2.96}, "energy_per_area_in_rev-vdW-DF2_eV_per_nm²": -11.1, "change_of_work_function_eV": {"rev-vdW-DF2": 1.0, "r²SCAN+rVV10": 1.1, "optB88-vdW": 1.01, "BEEF-vdW": 1.1}, "tilt_of_each_tail_degrees": [55, 55], "thickness_Å": 16.4, "gauche_bonds_within_the_cell's_tails": 0, "each_molecule's_bonds_to_the_face_Å": ["O–Mg 2.06, O–Mg 2.12", "O–Mg 2.06, O–Mg 2.26, O–Mg 2.29"], "packings_relaxed_with_the_potential": 469, "DFT's_other_packings_above_it_eV_per_molecule": [0.06, 0.08]}], "between_the_densities": {"molecules_per_nm²_with_the_lowest_energy_per_molecule": {"rev-vdW-DF2": 4.55, "r²SCAN+rVV10": 4.55, "optB88-vdW": 4.55, "BEEF-vdW": 3.25}, "one_density_is_within_0.05_eV_of_the_lowest_in_every_method": false, "energy_of_each_added_molecule_eV": {"from 3.25 to 3.79 per nm²": {"rev-vdW-DF2": -1.5, "r²SCAN+rVV10": -1.9, "optB88-vdW": -2.3, "BEEF-vdW": 0.0}, "from 3.79 to 4.55 per nm²": {"rev-vdW-DF2": -4.9, "r²SCAN+rVV10": -5.3, "optB88-vdW": -5.9, "BEEF-vdW": -3.8}}, "note": "An added molecule's energy is a small difference between two layers, which magnifies their errors several times."}, "structure_of_one_layer": {"molecules_per_nm²": 4.55, "cell_Å": [[-5.933, 2.966, 0.0], [-2.966, -5.933, 0.0], [0.0, 0.0, 48.0]], "atoms_Å": ["Mg -5.95 -0.01 1.04 held", "O -4.47 -1.49 1.00 held", "Mg -4.47 -1.48 3.09", "O -5.94 -0.03 3.14", "Mg -6.02 0.06 5.50", "O -4.48 -1.52 5.51", "Mg -0.02 -0.01 1.04 held", "O -4.47 1.48 1.00 held", "Mg -4.48 1.45 3.16", "O -0.03 0.01 3.12", "Mg 0.03 -0.07 5.23", "O -4.48 1.44 5.20", "Mg -2.98 -0.01 1.04 held", "O -1.50 -1.49 1.00 held", "Mg -1.49 -1.49 3.16", "O -2.99 -0.01 3.18", "Mg -2.98 -0.01 5.40", "O -1.49 -1.43 5.21", "Mg -5.95 -2.97 1.04 held", "O -4.47 -4.46 1.00 held", "Mg -4.47 -4.45 3.11", "O -5.91 -2.98 3.18", "Mg -6.11 -2.96 5.33", "O -4.39 -4.46 5.35", "Mg -2.98 -2.97 1.04 held", "O -7.43 -1.49 1.00 held", "Mg -7.43 -1.48 3.14", "O -3.02 -2.95 3.18", "Mg -2.82 -2.97 5.34", "O -7.45 -1.52 5.16", "O -2.85 -2.95 7.38", "S -1.69 -3.26 8.28", "O -1.93 -4.43 9.09", "O -0.42 -3.30 7.49", "C -1.54 -1.87 9.40", "C -0.63 -2.19 10.58", "C -0.33 -0.91 11.38", "C 0.62 -1.12 12.55", "C 0.89 0.17 13.33", "C 1.82 0.00 14.52", "C 2.06 1.30 15.30", "C 2.99 1.14 16.50", "C 3.24 2.44 17.26", "C 4.17 2.28 18.46", "C 4.42 3.58 19.22", "C 5.35 3.40 20.43", "C 5.61 4.70 21.19", "C 6.52 4.53 22.40", "C 6.78 5.83 23.16", "C 7.66 5.67 24.40", "C 7.94 6.99 25.11", "C 8.81 6.84 26.36", "H -2.57 -1.64 9.71", "H -1.15 -1.04 8.80", "H 0.31 -2.62 10.21", "H -1.11 -2.95 11.23", "H -1.27 -0.48 11.75", "H 0.11 -0.17 10.69", "H 0.21 -1.89 13.24", "H 1.58 -1.54 12.18", "H 1.32 0.92 12.63", "H -0.07 0.59 13.67", "H 1.40 -0.76 15.21", "H 2.80 -0.41 14.18", "H 1.09 1.71 15.64", "H 2.48 2.06 14.61", "H 3.96 0.72 16.16", "H 2.57 0.38 17.19", "H 2.27 2.86 17.60", "H 3.66 3.20 16.57", "H 3.73 1.53 19.16", "H 5.13 1.85 18.13", "H 3.46 4.00 19.56", "H 4.86 4.33 18.53", "H 4.91 2.65 21.12", "H 6.31 2.97 20.10", "H 4.64 5.13 21.52", "H 6.05 5.45 20.50", "H 6.08 3.78 23.09", "H 7.49 4.09 22.08", "H 5.81 6.28 23.46", "H 7.25 6.56 22.47", "H 8.62 5.20 24.11", "H 7.18 4.96 25.10", "H 8.41 7.69 24.41", "H 6.97 7.46 25.39", "H 9.79 6.39 26.11", "H 8.33 6.19 27.11", "H 9.00 7.82 26.83", "O -5.96 -5.69 7.45", "S -6.28 -4.38 8.13", "O -5.71 -3.27 7.30", "O -7.67 -4.20 8.44", "C -5.30 -4.38 9.62", "C -5.26 -3.04 10.34", "C -4.37 -3.16 11.58", "C -4.17 -1.84 12.33", "C -3.25 -2.00 13.54", "C -3.01 -0.70 14.31", "C -2.06 -0.88 15.50", "C -1.81 0.41 16.28", "C -0.87 0.23 17.48", "C -0.62 1.53 18.25", "C 0.30 1.36 19.46", "C 0.56 2.66 20.22", "C 1.48 2.49 21.43", "C 1.74 3.79 22.18", "C 2.66 3.61 23.39", "C 2.92 4.90 24.17", "C 3.85 4.70 25.37", "C 4.11 5.99 26.15", "H -4.29 -4.69 9.31", "H -5.74 -5.18 10.25", "H -6.28 -2.71 10.61", "H -4.87 -2.27 9.65", "H -3.38 -3.55 11.27", "H -4.80 -3.91 12.27", "H -3.76 -1.08 11.64", "H -5.16 -1.45 12.66", "H -3.66 -2.76 14.22", "H -2.27 -2.40 13.20", "H -2.59 0.07 13.63", "H -3.97 -0.30 14.67", "H -1.10 -1.29 15.15", "H -2.48 -1.64 16.19", "H -2.77 0.83 16.63", "H -1.38 1.17 15.60", "H 0.09 -0.18 17.13", "H -1.30 -0.53 18.17", "H -0.19 2.28 17.56", "H -1.59 1.95 18.59", "H 1.27 0.93 19.12", "H -0.13 0.61 20.15", "H 1.00 3.40 19.53", "H -0.41 3.09 20.55", "H 2.44 2.05 21.10", "H 1.03 1.75 22.12", "H 2.19 4.53 21.49", "H 0.78 4.23 22.50", "H 3.62 3.18 23.07", "H 2.21 2.86 24.08", "H 1.97 5.33 24.51", "H 3.37 5.65 23.49", "H 3.41 3.95 26.05", "H 4.81 4.27 25.03", "H 3.18 6.41 26.54", "H 4.57 6.76 25.50", "H 4.80 5.83 27.00", "H -4.51 -4.25 6.31", "H -4.47 -1.60 6.50"]}, "run_times": ["rev-vdW-DF2 relaxation of a molecule in VASP, with the learned potential PET-MAD-S choosing the steps, 3 runs (60 atoms): 833 to 1,070 s each on 32 vCPUs (AMD EPYC).", "single points of a molecule in VASP, in rev-vdW-DF2, optB88-vdW, BEEF-vdW (60 atoms): 626 s on 32 vCPUs (AMD EPYC).", "single points of a molecule in VASP, in r²SCAN+rVV10 (60 atoms): 760 s on 32 vCPUs (AMD EPYC).", "search over packings with the learned potential PET-MAD-S and D3, 12 runs (54 to 162 atoms): 408 to 1,706 s each on 32 vCPUs (AMD EPYC, Intel Xeon).", "rev-vdW-DF2 relaxation in VASP, with the learned potential PET-MAD-S choosing the steps, 9 runs (78 to 162 atoms): 456 to 1,846 s each on 32 vCPUs (AMD EPYC, Intel Xeon).", "rev-vdW-DF2 relaxation in VASP, with the learned potential PET-MAD-S choosing the steps, 7 runs (18 to 42 atoms): 245 to 660 s each on 16 vCPUs (AMD EPYC, Intel Xeon).", "single points in VASP, in rev-vdW-DF2, optB88-vdW, BEEF-vdW, 3 runs (78 to 162 atoms): 314 to 588 s each on 32 vCPUs (AMD EPYC, Intel Xeon).", "single points in VASP, in r²SCAN+rVV10, 6 runs (18 to 162 atoms): 198 to 1,362 s each on 32 vCPUs (AMD EPYC, Intel Xeon).", "single points in VASP, in rev-vdW-DF2, with spin, 3 runs (78 to 162 atoms): 259 to 742 s each on 32 vCPUs (AMD EPYC, Intel Xeon).", "single points in VASP, in rev-vdW-DF2, optB88-vdW, BEEF-vdW, 3 runs (18 to 42 atoms): 414 to 561 s each on 16 vCPUs (AMD EPYC).", "search over packings with the learned potential PET-MAD-S and D3, 6 runs (30 to 78 atoms): 103 to 556 s each on 16 vCPUs (AMD EPYC, Intel Xeon)."]}